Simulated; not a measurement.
{"property": "nucleation of a metal on a surface: a small cluster, flat against heaped", "metal": "Ag", "atoms": 5, "substrate": "Si(111), with one CH₃ on each top Si atom", "series": ["Ag clusters on Si(111), with one CH₃ on each top Si atom, by the number of atoms", "Clusters of 5 atoms on Si(111), with one CH₃ on each top Si atom, by the metal", "Clusters of 5 Ag atoms, by the substrate"], "slab": "The slab was cut from the bulk crystal, with 3 bilayers and an H-capped back. The lowest bilayer and its H are held. Its cell has 99 atoms. A cluster on top may be only metastable, and bindings can't be compared between metals here.", "method": "Plane-wave PAW DFT, with a dipole correction, a 2×2 k-mesh and 0.03 eV of Gaussian smearing, from which the energies are extrapolated to none. r²SCAN+rVV10 (cutoff 510 eV) chose the structures. PBEsol (510 eV) and rev-vdW-DF2 (510 eV) relaxed those again wherever they give a value, with no wider search. All are on r²SCAN+rVV10's lattice. In the DFT code each final energy had a search for lower electronic states with collinear spins, which doesn't try every magnetic order. There is no spin–orbit, zero-point or thermal term, and no vibrations were calculated. The free atom is in each method's lowest state, which needn't be the real atom's.", "search": "The learned potentials PET-MAD-S v1.6.0 and PET-OMat-S v1.0.0 (with D3) and a third one relaxed 470 random, grown and altered starts, and any that split or came within 4.3 Å of its periodic image was dropped. r²SCAN+rVV10 at 450 eV on a 1×1 k-mesh shifted off Γ began to relax 20 of their low structures, and went on with 8, of which 4 had the full settings. A potential also chose some of the relaxations' steps, but every structure here ends on DFT's own forces (at most 0.06 eV/Å, or 0.08 in the other relaxed methods).", "definitions": "A cluster is heaped if an atom sits on top of others, or stands over 1.2 Å above one and clearly further from the slab, so an upright one counts. Any other is called flat, and can be tilted, puckered or even three-dimensional. Either may be a saddle. One under which a bond of the slab has parted counts apart, as reacted. Reactions, alloying and defects weren't searched for. But for their difference, the energies are of the lower of flat and heaped, and a positive binding is a gain.", "known_errors": "This method missed our own marks against measurements. In r²SCAN+rVV10, dimers' binding on metals had a median error of 47% (0.09 eV; always guessing the measured median gives 34%), too strong in 6 of 14, with the right sign in 10 of 11 changes over 0.1 eV. Lone atoms' binding, nearly all on metals, had a median error of 26% (0.53 eV; always guessing the measured median gives 15%), too strong in 21 of 26, with the right sign in 48 of 62 changes over 0.1 eV. Whether the flat cluster of six is the lower gave the observed wetting in 50 of 59 pairs, and wrongly said 'wets' in 9 and 'does not wet' in 0, while guessing that metals alone are wetted gets 50. No nitride, silica or passivated face was among these. A search of twice the effort from another seed, on 25 random pairs of this sort, ended over 0.1 eV lower for 8 of 129 structures and as much higher for 1 (by at most 1.2 eV, or 11% of that one's binding against free atoms). It found 6 forms that the first hadn't, and missed 3. With a denser mesh (and a metal one layer thicker) or a wider sheet, the binding per atom of 12 clusters of four against free atoms moved by at most 0.09 eV (2%). Heaped less flat moved by at most 0.11 eV (10% of its mean size), but for one case whose new search missed the lowest heap, by 2.0 eV.", "doubts": ["Some of these results are doubtful; see the notes after them."], "energies_eV": {"heaped less flat, for the whole cluster (positive if flat is lower)": {"r²SCAN+rVV10": 0.13, "PBEsol": 0.0, "rev-vdW-DF2": 0.12}, "binding per atom, against lone adatoms": {"r²SCAN+rVV10": 1.3, "PBEsol": 1.38, "rev-vdW-DF2": 1.23}, "binding of the last atom, against a lone adatom": {"r²SCAN+rVV10": 1.72, "PBEsol": 1.63, "rev-vdW-DF2": 1.55}, "energy per atom over the bulk metal": {"r²SCAN+rVV10": 1.62, "PBEsol": 1.57, "rev-vdW-DF2": 1.38}, "binding per atom, against free atoms": {"r²SCAN+rVV10": 1.56, "PBEsol": 1.52, "rev-vdW-DF2": 1.39}, "binding against two clusters, of 3 and 2 atoms": {"r²SCAN+rVV10": 2.0, "PBEsol": 1.79, "rev-vdW-DF2": 1.74}}, "agreement_on_the_sign": {"heaped less flat, for the whole cluster (positive if flat is lower)": "too close to tell, as a value is within 0.05 eV of zero", "binding per atom, against lone adatoms": "all 3 methods agree"}, "structures_in_r²SCAN+rVV10": {"surface_cell_ang": [[11.53, 0.0], [-5.77, 9.99]], "flat": {"shape": "planar", "raised_atoms": 0, "distances_between_neighbours_ang": [2.65, 2.65, 2.67, 2.67, 2.71, 2.72, 2.72], "each_atom's_nearest_in_the_slab_ang": ["H 3.07, H 3.07, H 3.08, C 3.30", "H 2.81, H 2.91, H 3.15", "H 2.68", "H 2.85, H 2.95, H 3.13", "H 2.70"], "heights_over_the_clean_slab's_highest_atom_but_H_ang": [3.27, 3.03, 3.04, 3.05, 3.06], "largest_move_of_a_slab_atom_but_H_ang": 0.03, "bader_charge_e": 0.05, "atoms'_Hirshfeld_moments_muB": [-0.2, -0.2, -0.2, -0.1, -0.1], "moment_of_the_cell_muB": -1.0, "highest_filled_and_lowest_empty_level_on_the_mesh_from_the_vacuum_eV": [-4.39, -3.8], "binding_within_the_cluster_lifted_off_and_frozen_eV": 6.97, "binding_of_that_frozen_cluster_to_the_slab_eV": 0.81, "distance_to_its_periodic_image_ang": 6.2, "atoms_from_its_middle_ang": ["Ag -0.82 0.45 0.18", "Ag 0.58 -1.86 -0.06", "Ag 1.88 0.51 -0.05", "Ag 0.46 2.76 -0.04", "Ag -2.09 -1.87 -0.03"], "nearest_slab_atoms_ang": ["H 2.01 0.34 -2.72", "H -2.33 -1.92 -2.71", "H 1.52 -1.93 -2.70", "H 0.09 3.68 -2.72", "H 0.09 -2.97 -2.71", "H 1.71 2.97 -2.70", "H -0.19 -0.34 -2.71", "H -1.82 0.32 -2.72", "H -0.43 1.41 -2.72", "H 3.41 1.41 -2.70", "H -2.12 -3.68 -2.70", "C 1.11 -2.86 -3.09", "C 3.03 0.47 -3.09", "H 3.64 -0.34 -2.69", "C 1.11 3.80 -3.10", "C -2.73 -2.87 -3.10", "C -0.81 0.46 -3.12", "H -3.75 -2.98 -2.71", "H 1.71 -3.68 -2.69"]}, "heaped": {"shape": "planar", "raised_atoms": 2, "distances_between_neighbours_ang": [2.66, 2.66, 2.67, 2.67, 2.7, 2.7, 2.7], "each_atom's_nearest_in_the_slab_ang": ["H 4.91", "H 2.53, H 2.83", "H 4.92", "H 2.57, H 2.94", "H 2.64, H 2.94, H 2.98"], "heights_over_the_clean_slab's_highest_atom_but_H_ang": [5.12, 2.81, 5.14, 2.8, 2.85], "largest_move_of_a_slab_atom_but_H_ang": 0.04, "bader_charge_e": 0.03, "atoms'_Hirshfeld_moments_muB": [0.3, 0.1, 0.3, 0.1, 0.1], "moment_of_the_cell_muB": 1.0, "highest_filled_and_lowest_empty_level_on_the_mesh_from_the_vacuum_eV": [-4.12, -3.55], "binding_within_the_cluster_lifted_off_and_frozen_eV": 6.97, "binding_of_that_frozen_cluster_to_the_slab_eV": 0.67, "distance_to_its_periodic_image_ang": 6.2, "atoms_from_its_middle_ang": ["Ag -1.37 0.18 1.37", "Ag 0.01 -0.12 -0.93", "Ag 1.34 0.19 1.40", "Ag -2.65 -0.14 -0.94", "Ag 2.67 -0.11 -0.90"], "nearest_slab_atoms_ang": ["H 0.41 0.02 -3.43", "H -3.41 0.04 -3.39", "H 2.84 -1.03 -3.37", "H -0.99 -1.06 -3.40", "H -3.22 -1.72 -3.35", "H 4.26 0.02 -3.37", "C 0.02 -0.93 -3.79", "H 2.53 1.58 -3.34", "H 0.64 -1.73 -3.39", "C -3.83 -0.91 -3.75", "C 3.86 -0.92 -3.75", "H -1.32 1.58 -3.34", "H -4.84 -1.01 -3.35"]}}, "lone_adatom": {"binding_against_the_free_atom_eV": {"r²SCAN+rVV10": 0.25, "PBEsol": 0.14, "rev-vdW-DF2": 0.16}, "in_r²SCAN+rVV10": {"each_atom's_nearest_in_the_slab_ang": ["H 2.60, H 2.60, H 2.61"], "heights_over_the_clean_slab's_highest_atom_but_H_ang": [2.5], "largest_move_of_a_slab_atom_but_H_ang": 0.01, "bader_charge_e": 0.01, "atoms'_Hirshfeld_moments_muB": [0.8], "moment_of_the_cell_muB": 1.0, "highest_filled_and_lowest_empty_level_on_the_mesh_from_the_vacuum_eV": [-4.33, -3.39]}}, "free_atom's_unpaired_electrons": {"r²SCAN+rVV10": 1.0, "PBEsol": 1.0, "rev-vdW-DF2": 1.0, "HSE06+D3(BJ)": 1.0}, "bulk_metal_cohesive_energy_eV": {"r²SCAN+rVV10": 3.17, "PBEsol": 3.09, "rev-vdW-DF2": 2.77}, "clean_slab_in_r²SCAN+rVV10": {"band_edges_from_the_vacuum_on_a_3x3_mesh_through_Gamma_eV": [-3.96, -2.72]}, "other_runs": "Those of the lone adatom, the clean slab and the other references are in this pair's record of two atoms, and each smaller cluster's in its own.", "notes_on_the_results": {"doubts": ["The program questioned the state or energy of the flat cluster in r²SCAN+rVV10 (unconfirmed_state), the flat cluster in PBEsol (unconfirmed_state) and the heaped cluster in rev-vdW-DF2 (unconfirmed_state)."]}, "run_times": ["relaxations with a learned potential, and not DFT, 5 runs (104 atoms): 1 to 12 s each on one shared H100.", "search for a cluster's structures on the learned potential PET-MAD-S v1.6.0 (104 atoms): 569 s on 8 vCPUs (AMD EPYC).", "search for a cluster's structures on the learned potential PET-OMat-S v1.0.0 (104 atoms): 892 s on 8 vCPUs (AMD EPYC).", "r²SCAN+rVV10 points of a first look at a cluster, in the DFT code, 6 runs (104 atoms): 64 to 226 s each on 8 vCPUs (AMD EPYC, AMD EPYC 9755, Intel Xeon).", "r²SCAN+rVV10 points of a first look at a cluster (first steps chosen on PET-OMat-S v1.0.0, corrected to them), in the DFT code, 6 runs (104 atoms): 86 to 178 s each on 8 vCPUs (AMD EPYC, AMD EPYC 9755, Intel Xeon).", "r²SCAN+rVV10 points of a first look at a cluster (first steps chosen on PET-MAD-S v1.6.0, corrected to them), in the DFT code, 8 runs (104 atoms): 80 to 233 s each on 8 vCPUs (AMD EPYC, Intel Xeon).", "r²SCAN+rVV10 points that relax a cluster, in the DFT code, 3 runs (104 atoms): 32 to 80 s each on 8 vCPUs (AMD EPYC, Intel Xeon).", "r²SCAN+rVV10 points that relax a cluster (first steps chosen on PET-MAD-S v1.6.0, corrected to them), in the DFT code, 2 runs (104 atoms): 79 to 137 s each on 8 vCPUs (AMD EPYC, Intel Xeon).", "r²SCAN+rVV10 points that relax a cluster, with the search for lower states, in the DFT code, 3 runs (104 atoms): 256 to 746 s each on 16 vCPUs (AMD EPYC, AMD EPYC 9755, Intel Xeon).", "r²SCAN+rVV10 points that relax a cluster, with the search for lower states (first steps chosen on PET-MAD-S v1.6.0, corrected to them), in the DFT code (104 atoms): 461 s on 16 vCPUs (AMD EPYC).", "PBEsol points that relax a cluster, with the search for lower states, in the DFT code, 2 runs (104 atoms): 233 to 275 s each on 16 vCPUs (AMD EPYC, AMD EPYC 9755).", "rev-vdW-DF2 points that relax a cluster, with the search for lower states, in the DFT code, 2 runs (104 atoms): 392 to 546 s each on 16 vCPUs (Intel Xeon, Intel Xeon 6975P-C).", "r²SCAN+rVV10 single points of a cluster lifted off its slab, with the search for lower states, in the DFT code, 2 runs (5 atoms): 71 s each on 8 vCPUs (AMD EPYC)."]}